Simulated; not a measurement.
{"series": "Wet etching by H₃O⁺ (hydrolysis), with 3 further water molecules: Si(OH)₃ bound to another Si through O", "what_changes": "the group that leaves", "about": "These values are gathered from the members' own records, and the series may have further members that aren't given here. A pair of members is compared in the methods that have both. The methods disagree on it if two put it in opposite orders, each by more than any stated margin, and it's otherwise too close to tell if one is within that margin. Signs are counted likewise. A percentage is null where the mean size is within the margin. Agreement between methods doesn't show that they're right.", "quantities": [{"quantity": "the free-energy barrier at 25 °C, in kJ/mol, as the largest rise from the separate reactants, their complex or an intermediate", "methods_and_checks": ["Each cluster is a free molecule, whose name gives the bond that breaks after a dash, or as atoms 1 and 2 of its SMILES, and one step's rate isn't a film's etch rate. The functionals' values are def2-TZVPD single points by PySCF 2.15.1, in SMD water unless another continuum is named, on B3LYP-D4's structures, which a learned potential proposed, and with B3LYP-D4's vibrations. Any CCSD(T) is Psi4 1.11's DLPNO, with MP2's correction to the basis limit and ωB97M-V's solvation. The separate reactants are the cluster alone, and the etchant with its waters, each at 1 mol/L but for water, which is pure. Every method's barrier is along the path whose top is the lowest found by ωB97M-V, though it may start from a minimum beside that path, and every method's highest free energy is on that same path, which needn't be the lowest by the other methods. These calculations missed their check against measurements. ωB97M-V's barriers are 13 kJ/mol (17%) off on average for molecules in water, and order 49 of 53 clearly different pairs rightly, but its differences are about as far off as the measured ones are large. Against films' etch rates it's 27 kJ/mol (30%) off for Si, Ge and their compounds, and 44 (54%) too low for metals' oxides. It orders only 24 of 35 clear pairs of films rightly, and wrongly makes nitride faster than silica in dilute HF, and Ge slower than Si in H₂O₂.", {"for": ["Si(OH)₃–OSiH₃", "Si(OH)₃–OSi(CH₃)₃", "Si(OH)₃–OSi(OH)₃", "Si(OH)₃–OSi(OSiH₃)₃", "Si(OH)₃–OSi(OH)₂F", "Si(OH)₃–OSi(OH)F₂", "Si(OH)₃–OSiF₃"], "about": "H₃O⁺ has to stay beside the bond, and one of its own few waters attacks, so its barrier is probably higher than in a bath. "}, "Water's own path also runs in such a bath, so a barrier above water's doesn't mean that this etchant slows the step."], "members": [{"member": "Si(OH)₃–OSiH₃", "note": "Associative.", "r²SCAN-D4": 81.3, "LC-ωPBE-D3(BJ)": 86.9, "CCSD(T)": 91.8, "ωB97M-V in C-PCM": 84.5}, {"member": "Si(OH)₃–OSi(CH₃)₃", "note": "Associative.", "PBE0-D3(BJ)": 90.7, "LC-ωPBE-D3(BJ)": 90.9, "ωB97M-V in C-PCM": 89.6}, {"member": "Si(OH)₃–OSi(NH₂)₃", "note": "Associative.", "ωB97M-V": 92.4, "PBE0-D3(BJ)": 103.9, "r²SCAN-D4": 96.7, "LC-ωPBE-D3(BJ)": 98.3, "ωB97M-V in C-PCM": 104.1}, {"member": "Si(OH)₃–OSi(OH)₃", "note": "Associative.", "PBE0-D3(BJ)": 89.9, "r²SCAN-D4": 83.6, "LC-ωPBE-D3(BJ)": 90.8, "CCSD(T)": 94.7, "ωB97M-V in C-PCM": 87.2}, {"member": "Si(OH)₃–OSi(OSiH₃)₃", "note": "Associative.", "PBE0-D3(BJ)": 88.3, "r²SCAN-D4": 83.4, "LC-ωPBE-D3(BJ)": 87.4, "ωB97M-V in C-PCM": 89.2}, {"member": "Si(OH)₃–OSi(OH)₂F", "note": "Associative. Its record lists a doubt.", "PBE0-D3(BJ)": 89.7, "r²SCAN-D4": 82.4, "LC-ωPBE-D3(BJ)": 89.9, "ωB97M-V in C-PCM": 93.1}, {"member": "Si(OH)₃–OSi(OH)F₂", "note": "Associative.", "PBE0-D3(BJ)": 87.6, "r²SCAN-D4": 82.1, "LC-ωPBE-D3(BJ)": 87.7, "ωB97M-V in C-PCM": 86.8}, {"member": "Si(OH)₃–OSiF₃", "note": "Associative.", "PBE0-D3(BJ)": 81.7, "r²SCAN-D4": 75.1, "LC-ωPBE-D3(BJ)": 79.7, "ωB97M-V in C-PCM": 84.3}]}, {"quantity": "the path's highest free energy above the separate reactants at 25 °C, in kJ/mol", "methods_and_checks": ["Each cluster is a free molecule, whose name gives the bond that breaks after a dash, or as atoms 1 and 2 of its SMILES, and one step's rate isn't a film's etch rate. The functionals' values are def2-TZVPD single points by PySCF 2.15.1, in SMD water unless another continuum is named, on B3LYP-D4's structures, which a learned potential proposed, and with B3LYP-D4's vibrations. Any CCSD(T) is Psi4 1.11's DLPNO, with MP2's correction to the basis limit and ωB97M-V's solvation. The separate reactants are the cluster alone, and the etchant with its waters, each at 1 mol/L but for water, which is pure. Every method's barrier is along the path whose top is the lowest found by ωB97M-V, though it may start from a minimum beside that path, and every method's highest free energy is on that same path, which needn't be the lowest by the other methods. These calculations missed their check against measurements. ωB97M-V's barriers are 13 kJ/mol (17%) off on average for molecules in water, and order 49 of 53 clearly different pairs rightly, but its differences are about as far off as the measured ones are large. Against films' etch rates it's 27 kJ/mol (30%) off for Si, Ge and their compounds, and 44 (54%) too low for metals' oxides. It orders only 24 of 35 clear pairs of films rightly, and wrongly makes nitride faster than silica in dilute HF, and Ge slower than Si in H₂O₂.", {"for": ["Si(OH)₃–OSiH₃", "Si(OH)₃–OSi(CH₃)₃", "Si(OH)₃–OSi(OH)₃", "Si(OH)₃–OSi(OSiH₃)₃", "Si(OH)₃–OSi(OH)₂F", "Si(OH)₃–OSi(OH)F₂", "Si(OH)₃–OSiF₃"], "about": "H₃O⁺ has to stay beside the bond, and one of its own few waters attacks, so its barrier is probably higher than in a bath. "}, "Water's own path also runs in such a bath, so a barrier above water's doesn't mean that this etchant slows the step."], "members": [{"member": "Si(OH)₃–OSiH₃", "r²SCAN-D4": 81.3, "LC-ωPBE-D3(BJ)": 86.9, "CCSD(T)": 91.8, "ωB97M-V in C-PCM": 84.5}, {"member": "Si(OH)₃–OSi(CH₃)₃", "PBE0-D3(BJ)": 90.7, "LC-ωPBE-D3(BJ)": 90.9, "ωB97M-V in C-PCM": 89.6}, {"member": "Si(OH)₃–OSi(NH₂)₃", "ωB97M-V": 70.5, "PBE0-D3(BJ)": 73.4, "r²SCAN-D4": 67.9, "LC-ωPBE-D3(BJ)": 75.8, "ωB97M-V in C-PCM": 72.5}, {"member": "Si(OH)₃–OSi(OH)₃", "PBE0-D3(BJ)": 89.9, "r²SCAN-D4": 83.6, "LC-ωPBE-D3(BJ)": 90.8, "CCSD(T)": 94.7, "ωB97M-V in C-PCM": 87.2}, {"member": "Si(OH)₃–OSi(OSiH₃)₃", "PBE0-D3(BJ)": 88.3, "r²SCAN-D4": 83.4, "LC-ωPBE-D3(BJ)": 87.4, "ωB97M-V in C-PCM": 89.2}, {"member": "Si(OH)₃–OSi(OH)₂F", "PBE0-D3(BJ)": 89.7, "r²SCAN-D4": 82.4, "LC-ωPBE-D3(BJ)": 89.9, "ωB97M-V in C-PCM": 93.1}, {"member": "Si(OH)₃–OSi(OH)F₂", "PBE0-D3(BJ)": 87.6, "r²SCAN-D4": 82.1, "LC-ωPBE-D3(BJ)": 87.7, "ωB97M-V in C-PCM": 86.8}, {"member": "Si(OH)₃–OSiF₃", "PBE0-D3(BJ)": 81.7, "r²SCAN-D4": 75.1, "LC-ωPBE-D3(BJ)": 79.7, "ωB97M-V in C-PCM": 84.3}]}]}